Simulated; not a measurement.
{"material": "Pnma PtSi(101) on Pnma BiF₃(101)", "family": "metals on semiconductors and insulators", "design": {"substrate": "BiF3", "film": "PtSi", "fit": 1}, "method": "One abrupt interface between two stoichiometric slabs in vacuum, at 0 K, with the film strained to the substrate. Indices are on the axes of each space group's standard setting. Each crystal was relaxed beforehand in r²SCAN+rVV10 in VASP. The learned potential PET-MAD ranked its faces and endings, and with D3 chose the arrangement, and but for magnetic metals and some other magnets set the film's thinning and inner displacements and each slab's far face, which DFT holds as they are. r²SCAN+rVV10 in our DFT code (PAW, 480 eV, dipole correction) relaxed up to 6 Å on each side of the interface, and the same atoms of each slab alone, for up to three pairs of endings. The values are those of the pair with the highest work of separation less the cost of its two cuts, which is the potential's less what the bare slabs gain in DFT. Band edges are those of the unstrained bulk crystals in HSE06, plus any spin–orbit shift, lined up by the atoms' potentials in each slab's middle, and followed to the interface along any field there. The spin–orbit shifts of BiF₃ are HSE06's own, on that build. They're how far the whole zone's edges move, against the mean potential, when the coupling is turned on.", "check_against_measurements": {"summary": "The barriers were compared with published measurements on 249 pairs, whatever face was measured and with a pair's two barriers related by its measured gap, and were 0.45 eV off for electrons and 0.53 for holes (root mean square), with the largest misses on wide gaps. Their differences between two substrates under one metal beat predicting none, though for electrons only narrowly without the gaps of over 5 eV, but those between two metals on one substrate didn't: they were 0.44 eV off against 0.38, though 70% of those measured at 0.2 eV or more had the right sign. The works were compared with those of 62 pairs, mostly from liquid drops on ceramics or glass and then raised by 28% (the median by which the solid metals' calculated surface energies exceed their liquids' measured surface tensions), and were 0.76 J/m² too high on average, most of all on nitrides, SiC and diamond, and their differences were worse than predicting none (1.04 against 0.54 J/m²). The dipole is unchecked. Where two metals' barriers were calculated to differ by 0.65 eV or more, the measured difference was typically a third of that, so a ranking of metals is the calculation's, and may not hold in real contacts. The 25 electron barriers that were calculated at 0.6 eV or less, with 1.5 eV or more for holes, were 0.5 eV too low on average. About a fifth of the library was added after this comparison: most of its magnets, ordered alloys and semimetals, every crystal of over 24 atoms, and those with Pr, Nd or a noble gas. Eleven electron barriers with those metals, seven of them Cr's, were then 0.77 eV off, or 0.43 without Cr on BN, which was 2.2 eV too low. Three more were stopped unfinished.", "properties": {"electron barrier": {"bar": "missed, with an error in a change of substrate of 0.63 eV, against a bar of 0.40 and 1.31 for predicting no change", "least_change_taken_as_resolved": "0.65 eV"}, "hole barrier": {"bar": "missed, with an error in a change of substrate of 0.80 eV, against a bar of 0.40 and 1.71 for predicting no change", "least_change_taken_as_resolved": "0.8 eV"}}, "failed": {"a barrier's change between two metals on one substrate": "an error of 0.44 eV, against a bar of 0.40 and 0.38 for predicting no change", "work of separation": "an error in a change of 1.04 J/m², against a bar of 0.45 and 0.54 for predicting no change"}}, "known_limit": "Against measurements of liquid metals on crystals with a gap, this method's works of separation did worse than predicting no change. They are those of ideal, clean faces, and can be many times the measured ones, above all on diamond, SiC and nitrides.", "warnings": ["Nothing tests how far the two crystals would react in time, or whether this interface could be grown. Other faces, endings or oxygen contents can give very different values."], "caution": "Some of these results are doubtful; see the notes after them.", "substrate": {"formula": "BiF3", "space_group": "Pnma", "lattice_lengths_A": [6.781, 7.146, 4.369], "face": "(101)", "cells_in_the_ending": 1, "outer_planes_before_relaxing": "F, F at 0.5 Å, BiF₂ at 1.2 Å, BiF₂ at 1.8 Å (the cut goes through a plane of F₂, and leaves it partly filled, with F)", "on_the_relaxed_bare_face": "each element's outermost atom lies at a depth of 0.0 Å for F and 1.3 Å for Bi", "hse06_gap_eV": 5.42, "r2scan_rvv10_gap_without_spin_orbit_coupling_eV": 5.67, "spin_orbit_coupling_included": true, "bare_ionisation_energy_eV": 9.47, "bare_electron_affinity_eV": 4.05}, "film": {"formula": "PtSi", "space_group": "Pnma", "lattice_lengths_A": [5.611, 3.606, 5.932], "face": "(101)", "cells_in_the_ending": 1, "outer_planes_before_relaxing": "Pt₂Si, Si at 0.9 Å, Si at 1.7 Å, Pt₂Si at 2.5 Å", "on_the_relaxed_bare_face": "each element's outermost atom lies at a depth of 0.0 Å for Si and 0.2 Å for Pt", "note": "The lattice lengths are the unstrained crystal's, and the bare levels the strained film's.", "bare_work_function_eV": 5.15}, "fit": "2 cells of PtSi(101) on 1 of BiF₃(101), with [010] along [010], in 57.6 Å² and 128 atoms; the film is strained by −0.9% and −1.2% in the plane and +1.0% along its normal", "values": {"electron_barrier_eV": 1.57, "hole_barrier_eV": 3.84, "work_of_separation_J_per_m2": 0.72, "shortest_distance_across_A": 1.66, "interface_dipole_eV": -0.48}, "standard_errors": {}, "definitions": {"electron_barrier_eV": "The substrate's conduction edge less the Fermi level.", "hole_barrier_eV": "The Fermi level less the substrate's valence edge.", "work_of_separation_J_per_m2": "The energy to part the interface into two relaxed slabs, with the film still strained.", "shortest_distance_across_A": "The shortest distance between an atom of the substrate and one of the film.", "interface_dipole_eV": "How far joining raises the film's levels against the substrate's, from where a common vacuum level puts them."}, "search": ["the learned potential PET-MAD, with D3's dispersion, relaxed 32 placings, and has a work of separation of 0.73 J/m² for this one", "BiF₃ ends, before relaxing and in one cell of its face, in F, F at 0.5 Å, BiF₂ at 1.2 Å, BiF₂ at 1.8 Å (the cut goes through a plane of F₂, and leaves it partly filled, with F)", "PtSi ends, before relaxing and in one cell of its face, in Pt₂Si, Si at 0.9 Å, Si at 1.7 Å, Pt₂Si at 2.5 Å"], "other_endings": [], "bonding": "shortest distance across 1.66 Å (Si–F, the film's atom first); contacts within 1.17 times their covalent radii and 0.7 Å of both atoms' shortest: Si–F 1.7 per nm² at 1.66 Å, Pt–Bi 1.7 per nm² at 2.79 Å", "structure": {"cell_A": [[7.146, 0.0, 0.0], [0.0, 8.066, 0.0], [0.0, 0.0, 44.8]], "symbols": "F F F F Bi F F Bi Bi F F Bi F F F F F F F F Bi F F Bi Bi F F Bi F F F F F F F F Bi F F Bi Bi F F Bi F F F F F F F F Bi F F Bi Bi F F Bi F F F F F F F F Bi F F Bi Bi F F Bi F F F F Pt Pt Si Si Si Si Pt Pt Pt Pt Si Si Si Si Pt Pt Pt Pt Si Si Si Si Pt Pt Pt Pt Si Si Si Si Pt Pt Pt Pt Si Si Si Si Pt Pt Pt Pt Si Si Si Si Pt Pt", "substrate_atoms": 80, "positions_from_the_learned_potential_A": [[1.78, 2.91, 7.05], [1.78, 6.69, 7.57], [4.01, 4.95, 7.89], [6.7, 4.94, 7.89], [1.78, 1.0, 8.35], [4.06, 0.29, 8.58], [6.66, 0.3, 8.57], [1.78, 4.73, 8.53], [5.35, 6.17, 9.14], [3.12, 2.58, 9.28], [0.46, 2.58, 9.29], [5.36, 1.86, 9.78], [3.12, 6.15, 10.02], [0.46, 6.14, 10.02], [5.36, 4.35, 10.45], [1.78, 0.53, 10.54], [5.36, 0.02, 11.0], [1.78, 4.21, 11.3], [4.08, 2.35, 11.72], [6.64, 2.35, 11.72], [1.78, 6.43, 11.91], [4.07, 5.93, 12.46], [6.64, 5.93, 12.45], [1.78, 2.16, 12.45], [5.36, 3.97, 12.92], [3.09, 0.2, 12.93], [0.49, 0.2, 12.93], [5.36, 7.68, 13.41], [3.09, 3.77, 13.64], [0.49, 3.77, 13.64], [5.36, 1.96, 14.22], [1.79, 6.16, 14.32], [5.36, 5.67, 14.72], [1.79, 1.8, 14.83], [4.06, 8.06, 15.4], [6.66, 8.06, 15.4], [1.79, 4.15, 15.63], [4.06, 3.57, 16.11], [6.66, 3.57, 16.11], [1.79, 7.86, 16.13], [5.36, 1.6, 16.59], [3.09, 5.9, 16.6], [0.49, 5.9, 16.6], [5.36, 5.32, 17.08], [3.09, 1.4, 17.32], [0.49, 1.4, 17.32], [5.36, 7.66, 17.89], [1.79, 3.79, 17.99], [5.36, 3.31, 18.39], [1.79, 7.5, 18.5], [4.06, 5.7, 19.07], [6.66, 5.7, 19.07], [1.79, 1.78, 19.3], [4.06, 1.2, 19.79], [6.66, 1.2, 19.79], [1.79, 5.5, 19.8], [5.36, 7.28, 20.21], [3.1, 3.56, 20.26], [0.54, 3.55, 20.3], [5.38, 3.09, 20.74], [3.12, 7.02, 21.1], [0.51, 7.04, 21.1], [5.41, 5.29, 21.43], [1.73, 1.3, 21.69], [5.33, 0.81, 22.09], [1.78, 5.09, 22.35], [4.01, 3.34, 22.67], [6.7, 3.27, 22.71], [1.77, 7.45, 23.0], [3.98, 6.63, 23.79], [6.8, 6.64, 23.78], [1.8, 3.13, 23.45], [5.39, 4.66, 24.33], [3.11, 1.06, 24.02], [0.51, 1.07, 24.12], [5.36, 0.41, 24.33], [3.16, 4.27, 24.96], [0.5, 4.23, 24.94], [5.34, 2.53, 24.92], [1.91, 6.83, 25.66], [5.55, 5.99, 37.63], [3.76, 1.91, 37.6], [3.76, 7.58, 37.75], [3.77, 4.25, 37.05], [5.55, 2.17, 36.14], [5.55, 6.88, 35.48], [5.55, 4.46, 35.2], [3.77, 0.38, 35.18], [5.55, 2.09, 33.66], [3.76, 6.11, 33.61], [3.77, 3.72, 33.47], [3.76, 0.38, 32.79], [5.55, 6.42, 32.0], [5.56, 3.1, 31.32], [5.53, 0.7, 31.19], [3.76, 4.73, 31.11], [5.6, 6.4, 29.62], [3.69, 2.36, 29.62], [3.83, 8.02, 29.39], [3.71, 4.64, 28.63], [5.55, 2.67, 27.94], [5.56, 7.21, 27.14], [5.55, 4.93, 27.18], [3.96, 0.88, 27.22], [1.97, 5.99, 37.63], [0.19, 1.91, 37.6], [0.19, 7.58, 37.75], [0.19, 4.25, 37.05], [1.98, 2.17, 36.14], [1.98, 6.88, 35.48], [1.98, 4.46, 35.2], [0.19, 0.38, 35.18], [1.98, 2.09, 33.66], [0.19, 6.11, 33.61], [0.19, 3.72, 33.47], [0.19, 0.38, 32.79], [1.98, 6.42, 32.0], [1.99, 3.08, 31.37], [1.96, 0.65, 31.18], [0.25, 4.74, 31.14], [2.01, 6.47, 29.43], [0.22, 2.37, 29.66], [0.17, 8.03, 29.39], [0.23, 4.65, 28.68], [1.97, 2.35, 27.72], [1.98, 7.63, 27.12], [1.94, 4.57, 27.13], [7.14, 0.88, 27.24]], "relaxed_positions_A": [[1.78, 2.91, 7.05], [1.78, 6.69, 7.57], [4.01, 4.95, 7.89], [6.7, 4.94, 7.89], [1.78, 1.0, 8.35], [4.06, 0.29, 8.58], [6.66, 0.3, 8.57], [1.78, 4.73, 8.53], [5.35, 6.17, 9.14], [3.12, 2.58, 9.28], [0.46, 2.58, 9.29], [5.36, 1.86, 9.78], [3.12, 6.15, 10.02], [0.46, 6.14, 10.02], [5.36, 4.35, 10.45], [1.78, 0.53, 10.54], [5.36, 0.02, 11.0], [1.78, 4.21, 11.3], [4.08, 2.35, 11.72], [6.64, 2.35, 11.72], [1.78, 6.43, 11.91], [4.07, 5.93, 12.46], [6.64, 5.93, 12.45], [1.78, 2.16, 12.45], [5.36, 3.97, 12.92], [3.09, 0.2, 12.93], [0.49, 0.2, 12.93], [5.36, 7.68, 13.41], [3.09, 3.77, 13.64], [0.49, 3.77, 13.64], [5.36, 1.96, 14.22], [1.79, 6.16, 14.32], [5.36, 5.67, 14.72], [1.79, 1.8, 14.83], [4.06, 8.06, 15.4], [6.66, 8.06, 15.4], [1.79, 4.15, 15.63], [4.06, 3.57, 16.11], [6.66, 3.57, 16.11], [1.79, 7.86, 16.13], [5.36, 1.6, 16.59], [3.09, 5.9, 16.6], [0.49, 5.9, 16.6], [5.36, 5.32, 17.08], [3.09, 1.4, 17.32], [0.49, 1.4, 17.32], [5.36, 7.66, 17.89], [1.79, 3.79, 17.99], [5.36, 3.31, 18.39], [1.79, 7.5, 18.5], [4.06, 5.7, 19.07], [6.66, 5.7, 19.07], [1.79, 1.78, 19.3], [4.06, 1.2, 19.79], [6.66, 1.2, 19.79], [1.79, 5.5, 19.8], [5.36, 7.34, 20.21], [3.06, 3.57, 20.26], [0.52, 3.57, 20.26], [5.36, 3.14, 20.85], [3.1, 7.05, 21.12], [0.47, 7.04, 21.13], [5.38, 5.28, 21.39], [1.81, 1.29, 21.72], [5.35, 0.75, 22.13], [1.77, 5.09, 22.3], [4.0, 3.19, 22.66], [6.74, 3.19, 22.66], [1.79, 7.44, 23.0], [3.99, 6.68, 23.77], [6.78, 6.68, 23.79], [1.79, 3.13, 23.43], [5.38, 4.67, 24.55], [3.12, 1.06, 24.06], [0.49, 1.07, 24.09], [5.36, 0.42, 24.28], [3.1, 4.25, 24.94], [0.5, 4.22, 24.94], [5.33, 2.51, 25.0], [1.89, 6.82, 25.79], [5.5, 6.07, 37.74], [3.72, 1.99, 37.72], [3.72, 7.66, 37.86], [3.72, 4.33, 37.16], [5.51, 2.25, 36.25], [5.51, 6.95, 35.6], [5.51, 4.54, 35.31], [3.73, 0.46, 35.29], [5.51, 2.17, 33.77], [3.72, 6.19, 33.73], [3.72, 3.8, 33.59], [3.72, 0.46, 32.9], [5.51, 6.5, 32.12], [5.51, 3.21, 31.43], [5.51, 0.81, 31.3], [3.7, 4.84, 31.22], [5.52, 6.54, 29.72], [3.68, 2.45, 29.72], [3.76, 8.12, 29.5], [3.62, 4.77, 28.75], [5.5, 2.81, 28.02], [5.5, 7.35, 27.19], [5.49, 5.07, 27.31], [3.87, 0.97, 27.33], [1.93, 6.07, 37.74], [0.15, 1.99, 37.72], [0.15, 7.66, 37.86], [0.15, 4.33, 37.16], [1.94, 2.25, 36.25], [1.94, 6.95, 35.6], [1.93, 4.54, 35.31], [0.15, 0.46, 35.29], [1.94, 2.17, 33.77], [0.15, 6.19, 33.73], [0.15, 3.8, 33.59], [0.15, 0.46, 32.9], [1.94, 6.5, 32.12], [1.94, 3.19, 31.46], [1.94, 0.78, 31.31], [0.18, 4.84, 31.23], [1.95, 6.58, 29.6], [0.18, 2.45, 29.73], [0.13, 8.13, 29.51], [0.21, 4.77, 28.77], [1.92, 2.52, 27.92], [1.92, 7.73, 27.18], [1.9, 4.66, 27.15], [7.12, 0.98, 27.34]], "largest_force_eV_per_A": 0.098}, "notes_on_the_results": {"warnings": ["BiF₃'s bare levels, and so the dipole, are those of its partly filled plane, and may be far from a real surface's. So may the line-up, where the crystals hardly bond.", "The joined cell has rearranged, moving an atom of F in BiF₃ by 3.5 Å, and another search could end elsewhere.", "The crystals have begun to react or mix, and the values include that. These atoms have lost at least half of their shortest bonds to their own crystal, and are bonded to the other: 1 F of BiF₃ (from Bi to Si).", "The comparison with measurements had no search of the whole zone, and took every spin–orbit shift from r²SCAN, so it doesn't test how the edges of BiF₃ are found here."]}, "run_times": ["structure search with the learned potential PET-MAD and D3 (128 atoms): 454 s on 16 vCPUs (Intel Xeon).", "r²SCAN+rVV10 potentials and edges of a bulk crystal in our DFT code (16 atoms): 6 s on 16 vCPUs (AMD EPYC).", "HSE06 band edges of a bulk crystal in our DFT code (16 atoms): 12 s on 16 vCPUs (Intel Xeon).", "r²SCAN+rVV10 relaxation of a slab in our DFT code, 3 runs (48 to 128 atoms): 50 to 409 s each on 16 vCPUs (AMD EPYC).", "r²SCAN+rVV10 single point of a slab in our DFT code, 3 runs (48 to 128 atoms): 49 to 591 s each on 16 vCPUs (AMD EPYC, Intel Xeon).", "HSE06 band edges of BiF₃, at listed points and over the zone, in our DFT code (16 atoms): 13 s on 16 vCPUs (AMD EPYC).", "HSE06 band edges of BiF₃ over the zone, without and with spin–orbit coupling, each started from r²SCAN, in our DFT code (16 atoms): 72 s on 16 vCPUs (Intel Xeon)."]}